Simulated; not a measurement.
{"formula": "CrPd4Pt3", "space_group": "Immm", "property": "Bader charges", "method": {"name": "r²SCAN, with Bader's analysis of the density", "program": "our DFT code", "known_error": "In our tests on over 100 crystals, our DFT code's and VASP's mean charges of an element differed by 0.01 e in the median, and by about 0.3 e at most, in perchlorates, where our DFT code's match a calculation with all the electrons."}, "notes": ["Sites are numbered by element in the order of the structure's list, and are given only where an element's atoms differ by 0.05 e or more.", "A Bader charge is not an oxidation state: in a salt it's usually smaller, and in an alloy it also counts how the atoms share the space.", "Our own script averages the atoms' charges, and gives any maximum of the density on a bond between two like atoms of a non-metal or metalloid to those atoms.", "Electrons between the atoms, as in an electride, count as an atom's unless the density has a maximum there.", "The values leave out spin–orbit coupling.", "The remaining notes are on the crystal's structure and ground state.", "r²SCAN can give a metal moments that are too large, or that the real one lacks, and can choose the wrong order."], "structure": {"cell": {"a": 3.882, "b": 3.912, "c": 15.674}, "sites": [["Cr", "2a", 0, 0, 0], ["Pd", "4i", 0, 0, 0.2518], ["Pd", "4j", 0.5, 0, 0.1235], ["Pt", "2c", 0.5, 0.5, 0], ["Pt", "4j", 0.5, 0, 0.3794]], "relaxed_in": "r²SCAN", "starting_structure": "a guess, made by putting other elements into another crystal's structure, and relaxing or resizing it with learned potentials"}, "values": {"mean_charges_e": {"Cr": 1.17, "Pd": -0.01, "Pt": -0.38}, "charges_of_unlike_sites_e": {"Pd1": 0.03, "Pd2": -0.04}, "mean_basin_volumes_Å3": {"Cr": 9.6, "Pd": 14.6, "Pt": 17.0}}, "ground_state": {"method": "r²SCAN", "program": "our DFT code", "energy_above_hull_meV_per_atom": 0, "magnetic_order": "antiferromagnetic"}, "run_times": {"this_property": ["Our DFT code, r²SCAN single point with Bader charges (16 atoms, 400 k-points, spin-polarised): 2.0 min on 16 vCPUs (AMD EPYC)."]}}